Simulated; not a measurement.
{"capacitor": "A film of polar (Pca2₁) Hf₀.₅Zr₀.₅O₂ (111), 6 cation planes thick, at the polar bulk's lattice, between Ru(0001) electrodes, polarised upwards, with one O vacancy just above cation plane 1 (by its place in the cubic fluorite), on a site that is threefold in the bulk", "model": "It's a periodic stack at 0 K, which starts as one domain with abrupt, coherent interfaces, though the search may move their outermost anions. One slab of the electrode joins the film's top to the next image's bottom, which shorts the capacitor. The cell's area is 45.3 Å², each plane has 4 of the film's cations, and the electrodes are strained onto it. The alloy is one ordered arrangement, with the same composition in every layer, so its gap can differ from a random alloy's. Unless a change is named, the film starts stoichiometric, with each face ending in a whole plane of O, one for each outermost cation. Its polar axis is at about 55° to its normal. Polarisation is counted from the cubic fluorite's, with every O kept between its two planes of cations.", "method": "Plane-wave PAW DFT in VASP 6.6.1 at 520 eV, with 4 irreducible k-points, Gaussian smearing of 0.15 eV and no spin. For each face the learned potential PET-MAD proposed structures, from a basin-hopping search of the registry and the outermost atoms' places, at one orientation of the electrode. Where it found several low ones, they were ranked by three DFT steps each, in a film of 4 cation planes whose middle was held as in the bulk. The whole stack's atoms and its third cell vector were then relaxed in r²SCAN+rVV10, with PET-MAD proposing the steps. Every other method is a single point on that structure. In that relaxed stack PET-MAD tried 2 anions to take. After three DFT steps its best starts had -1.72 eV (where the defect left its sort of site), -1.70 eV (where the defect left its sort of site), 0.00 eV (from the unrelaxed site), -1.72 eV (where the defect left its sort of site), -0.56 eV (from the unrelaxed site) (where the defect left its sort of site) and -1.72 eV (where the defect left its sort of site) over the one that was relaxed in r²SCAN+rVV10, as a neutral cell. The defect repeats every 45 Å² (2.2×10¹⁴ cm⁻²), with its nearest image 7.1 Å away. A defect can trade electrons with the electrodes, and a charged one is then a sheet of charge, which can cost more than a dilute one would. The O goes to O₂ at 0 K, with no zero-point energy or correction of the molecule's binding. Where atoms took each other's sites, the defect is given where it ended. The emptied site is carried with the cation planes beside it. The bands' shifts are those of the electrostatic potential at the cations. A barrier is the distance from the Fermi level to the film's band edge, extrapolated to its outermost cations along the straight line of the electrostatic potential at its middle's atoms, whose slope is the field. In a polar (001) fluorite that line is fitted with a tail from each face, which falls to 31% a plane, so its field is the one that the middle would have without the faces' distortions. r²SCAN+rVV10's edges are those of a crystal that repeats the film's middle, on a Γ-centred mesh and without spin–orbit coupling. A layer's offset is null where it lacks a fifth or more of the bulk's anions.", "known_errors": "These energies have no measured values to be checked against. Faces of nearly the same energy can have very different barriers, and the search can miss a lower one. Between HfO₂, Hf₀.₅Zr₀.₅O₂ and ZrO₂ on one electrode, beyond the usual shift between those films, 30% of the barriers differed by over 0.25 eV (14% of their mean), and the worst by 2.5 eV, which can reverse the change on switching. So such a difference may come from the face that was found, and not from the film or electrode.", "numerical_checks": "The relaxation took 8 DFT points, and left a largest force of 0.020 eV/Å. A single point with spin ended with no moment over 0.05 µB.", "the_film's_bulk": {"lattice": "stress-free", "atoms_in_its_cell": 12, "that_cell's_r²SCAN+rVV10_edges_A": [5.245, 5.035, 5.057], "angles_deg": [90.0, 90.0, 90.0], "gaps_eV": {"r²SCAN+rVV10": 4.59, "PBEsol": 4.03, "LDA": 3.97, "RPBE": 4.14, "TASK": 5.33, "HSE06": 5.75}, "the_polar_phase's_r²SCAN+rVV10_polarisation_across_the_film_uC_per_cm2": 31.9, "its_PBEsol_optical_permittivity": 5.31}, "the_electrodes": {"crystal": "hcp Ru", "face": "Ru(0001)", "r²SCAN+rVV10_bulk_a_b_c_A": [2.699, 2.699, 4.255], "principal_strains_to_fit_the_film_percent": [2.6, -0.1], "atomic_planes": 6, "atoms_in_its_first_plane": {"Ru": 7}}, "energy_to_make_it_eV": {"r²SCAN+rVV10": 5.55, "PBEsol": 5.03, "LDA": 5.44, "RPBE": 4.65, "the_methods_agree_in_sign": "yes", "PBEsol_on_a_finer_k-mesh": 5.02}, "without_the_defect": {"outcome": "It stays polar, with 109% of the bulk's polarisation across its middle.", "r²SCAN+rVV10_barriers_at_the_bottom_and_top_eV": {"for_electrons": [1.82, 2.02], "for_holes": [2.77, 2.56]}, "r²SCAN+rVV10_upward_field_MV_per_cm": 1.4}, "r²SCAN+rVV10_surroundings": {"the_emptied_site": {"height_above_the_bottom_cation_plane_A": -0.43, "its_nearest_atoms_before_A": "Zr 2.11; Hf 2.13; Zr 2.20; Ru 2.38; O 2.48; O 2.57; O 2.70; O 2.86", "and_after_A": "O 1.81; Zr 2.16; Zr 2.20; Hf 2.29; O 2.29; Ru 2.46; O 2.75; O 2.79"}, "electrons_that_the_electrode's_own_atoms_gain_at_the_bottom_and_top_by_Bader": [0.77, 0.02], "cation_planes_from_the_bottom": {"height_A": [0.0, 2.98, 5.92, 8.87, 11.82, 14.74], "cations'_offset_above_their_layer's_anions_A": [0.0, 0.2, 0.19, 0.19, 0.19, 0.24], "that_offset_in_the_bulk_A": [0.17, 0.17, 0.17, 0.17, 0.17, 0.17], "states_at_the_Fermi_level_per_eV_and_cation": [0.15, 0.0061, 0.00027, 0.00036, 0.0065, 0.13], "cations'_mean_Bader_charge_e": [2.48, 2.67, 2.67, 2.67, 2.67, 2.51], "that_offset_without_the_defect_A": [0.16, 0.19, 0.18, 0.18, 0.18, 0.23], "the_defect's_shift_of_the_bands_against_the_Fermi_level_eV": [-0.22, -0.12, -0.11, -0.07, -0.04, -0.01]}}, "r²SCAN+rVV10_structure": {"formula": "O47Hf12Zr12Ru42", "cell_A": [[-3.486, 6.227, 0.0], [-7.27, 0.0, 0.0], [1.242, 1.175, 30.733]], "only_these_atoms_are_printed": "those within 4.5 Å of the defect", "the_emptied_site_x_y_z_A": [-5.62, 5.25, -0.43], "atoms_x_y_z_A": "Ru -6.07 4.56 -4.84; Ru -5.55 3.08 -2.86; Ru -3.55 1.25 -2.80; Ru -8.25 2.11 -2.79; Ru -5.09 5.73 -2.78; Ru -6.11 0.48 -2.75; Ru -7.55 4.81 -2.70; Ru -3.09 3.96 -2.67; O -1.17 1.61 -0.79; O -5.74 1.10 -0.62; O -7.17 4.33 -0.60; O -3.58 4.21 -0.52; Hf -3.58 6.22 -0.10; Zr -3.99 0.07 -0.09; Zr -5.43 3.09 -0.03; Hf -9.04 3.25 0.22; O -3.53 1.96 0.56; O -9.09 5.31 0.85; O -7.14 2.64 1.10; O -0.86 0.19 1.71; O -4.82 3.63 1.98; O -6.97 6.13 2.10; Hf -5.35 5.22 3.13; O -7.12 3.99 3.55"}, "notes_on_the_results": {"doubts": ["At one face or both, the electrode's atoms moved by a median of up to 0.5 Å against the film, so the energy includes its sliding or rearranging."]}, "run_times": ["r²SCAN+rVV10 relaxation of the film's bulk crystal in VASP (12 atoms): 830 s on 32 vCPUs (AMD EPYC).", "r²SCAN+rVV10, PBEsol, LDA, RPBE, TASK band edges of the film's bulk crystal in VASP (12 atoms): 117 s on 32 vCPUs (AMD EPYC).", "HSE06 band edges of the film's bulk crystal in VASP (12 atoms): 3,415 s on 32 vCPUs (AMD EPYC).", "r²SCAN+rVV10 Berry phases and PBEsol optical permittivity of the film's bulk crystal in VASP (12 atoms): 938 s on 32 vCPUs (AMD EPYC).", "r²SCAN+rVV10 relaxation of an electrode's bulk crystal in VASP (2 atoms): 217 s on 16 vCPUs (AMD EPYC).", "r²SCAN+rVV10 relaxation and single points of a molecule in VASP (2 atoms): 313 s on 16 vCPUs (AMD EPYC).", "search for an interface's structure with the learned potential PET-MAD, 2 runs (78 atoms): 348 to 415 s each on 32 vCPUs (AMD EPYC).", "first relaxation of a capacitor with the learned potential PET-MAD, 5 runs (90 to 114 atoms): 17 to 27 s each on 8 vCPUs (AMD EPYC, Intel Xeon).", "r²SCAN+rVV10 relaxation of a capacitor in VASP, with steps from PET-MAD, 14 runs (90 to 114 atoms): 1,007 to 5,290 s each on 32 vCPUs (AMD EPYC, Intel Xeon).", "search for a defect's site with the learned potential PET-MAD, 3 runs (114 atoms): 168 to 188 s each on 32 vCPUs (AMD EPYC, Intel Xeon).", "r²SCAN+rVV10 single point of a capacitor in VASP, with Bader charges by critic2, 2 runs (113 to 114 atoms): 701 to 1,036 s each on 32 vCPUs (AMD EPYC, Intel Xeon).", "PBEsol, LDA, RPBE single points of a capacitor in VASP, 2 runs (113 to 114 atoms): 815 to 1,303 s each on 32 vCPUs (AMD EPYC).", "PBEsol single point of a capacitor in VASP, 2 runs (113 to 114 atoms): 1,099 to 1,480 s each on 32 vCPUs (AMD EPYC).", "r²SCAN+rVV10 single point of a capacitor with spin in VASP, 2 runs (113 to 114 atoms): 1,820 to 2,450 s each on 32 vCPUs (AMD EPYC, Intel Xeon).", "TASK single point of a capacitor in VASP (114 atoms): 727 s on 32 vCPUs (Intel Xeon).", "r²SCAN+rVV10 band edges and Berry phase of a crystal that repeats the film's middle in VASP (12 atoms): 73 s on 32 vCPUs (AMD EPYC)."]}